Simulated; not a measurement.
{"series": "Reactions with CH3SH in the gas: protolysis, by its H–CH3S, at a precursor's F", "what_changes": "the precursor, which may be a fragment of one or the product of its earlier exchanges, and may never have been made", "about": "These values are gathered from the members' own records, and the series may have further members that aren't given here. A pair of members is compared in the methods that have both. The methods disagree on it if two put it in opposite orders, each by more than any stated margin, and it's otherwise too close to tell if one is within that margin. Signs are counted likewise. A percentage is null where the mean size is within the margin. Agreement between methods doesn't show that they're right.", "quantities": [{"quantity": "the reaction's enthalpy at 298 K, in kJ/mol", "methods_and_checks": ["Single points in def2-TZVPD in PySCF, on ωB97X-D3(BJ) structures (or in a few cases ωB97X-V's) that the learned potential OrbMol-v2 proposed, with harmonic thermal terms. Each is one reaction of free molecules in the gas, which was listed by rule, and the pair may react faster in another way. Against measurements on small molecules, ωB97M-V missed three of our five marks. Its reaction enthalpies are off by 7 kJ/mol on average (8%) in 27 cases with no transition metal, which passed, and by 20 (24%) in 14 with one, which missed. Its 16 rates of abstraction are off threefold on average, which passed. Its 12 other rates are off twentyfold, and their changes between like cases by 106%, which missed. The worst are its only two of transition metals: Ti(NMe2)4 with NH3 is ten million times too slow, for no known reason, and Fe(CO)4 with H2, which changes spin, 20,000 times too fast. Its 20 activation energies are off by 7 kJ/mol (42%), which missed. In that order CCSD(T), which lacks that Ti case, is off by 6%, 16%, elevenfold, eightfold and 21%. Four more cases have no calculated rate. Nearly all the rates are of silanes and germanes, and none is of Mo, W, Ru, Rh or Ir, nor of an exchange between centres, a silylation, an addition to an oxo or a transfer of O."], "members": [{"member": "AlF3 + CH3SH → Al(CH3S)F2 + HF", "ωB97M-V": 72.8, "PW6B95-D3(BJ)": 70.5, "PBE0-D3(BJ)": 63.5, "r²SCAN-D4": 72.6}, {"member": "GaF3 + CH3SH → Ga(CH3S)F2 + HF", "note": "Its own record has doubts.", "ωB97M-V": -16.6, "PW6B95-D3(BJ)": -19.2, "PBE0-D3(BJ)": -23.9, "r²SCAN-D4": -17.4}, {"member": "HfF4 + CH3SH → Hf(CH3S)F3 + HF", "ωB97M-V": 96.7, "PW6B95-D3(BJ)": 91.5, "PBE0-D3(BJ)": 88.5, "r²SCAN-D4": 96.0}, {"member": "InF3 + CH3SH → In(CH3S)F2 + HF", "note": "Its own record has doubts.", "ωB97M-V": -44.2, "PW6B95-D3(BJ)": -49.1, "PBE0-D3(BJ)": -53.3, "r²SCAN-D4": -44.7}, {"member": "IrF6 + CH3SH → Ir(CH3S)F5 + HF (IrF6 as a quartet)", "note": "Its own record has doubts.", "ωB97M-V": -126.5, "PW6B95-D3(BJ)": -121.2, "PBE0-D3(BJ)": -114.0, "r²SCAN-D4": -80.1}, {"member": "MoF6 + CH3SH → Mo(CH3S)F5 + HF", "ωB97M-V": 37.1, "PW6B95-D3(BJ)": 16.8, "PBE0-D3(BJ)": 19.4, "r²SCAN-D4": 31.8}, {"member": "NbF5 + CH3SH → Nb(CH3S)F4 + HF", "ωB97M-V": 58.7, "PW6B95-D3(BJ)": 48.4, "PBE0-D3(BJ)": 47.2, "r²SCAN-D4": 56.4}, {"member": "RhF6 + CH3SH → Rh(CH3S)F5 + HF (RhF6 as a quartet)", "note": "Its own record has doubts.", "ωB97M-V": -242.1, "PW6B95-D3(BJ)": -226.8, "PBE0-D3(BJ)": -215.6, "r²SCAN-D4": -149.9}, {"member": "SiF4 + CH3SH → SiF3SCH3 + HF", "ωB97M-V": 88.2, "PW6B95-D3(BJ)": 87.3, "PBE0-D3(BJ)": 79.3, "r²SCAN-D4": 89.9}, {"member": "TaF5 + CH3SH → Ta(CH3S)F4 + HF", "ωB97M-V": 66.7, "PW6B95-D3(BJ)": 58.4, "PBE0-D3(BJ)": 56.0, "r²SCAN-D4": 65.3}, {"member": "TiF4 + CH3SH → Ti(CH3S)F3 + HF", "ωB97M-V": 84.2, "PW6B95-D3(BJ)": 74.8, "PBE0-D3(BJ)": 73.9, "r²SCAN-D4": 79.6}, {"member": "WF6 + CH3SH → W(CH3S)F5 + HF", "ωB97M-V": 72.0, "PW6B95-D3(BJ)": 56.1, "PBE0-D3(BJ)": 55.2, "r²SCAN-D4": 65.2}, {"member": "WOF4 + CH3SH → WO(CH3S)F3 + HF", "ωB97M-V": 55.4, "PW6B95-D3(BJ)": 46.0, "PBE0-D3(BJ)": 43.0, "r²SCAN-D4": 53.7}], "agreement": {"margin": 4.0, "all methods": {"on_each_member's_sign": {"agree": 13, "disagree": 0}, "on_each_pair's_order": {"agree": 74, "disagree": 0, "too_close_to_tell": 4}}, "PW6B95-D3(BJ) against ωB97M-V": {"on_each_member's_sign": {"agree": 13, "disagree": 0}, "on_each_pair's_order": {"agree": 74, "disagree": 0, "too_close_to_tell": 4}, "mean_difference": -5.3, "mean_absolute_difference_as_percent_of_the_mean_size": 10.4, "mean_absolute_difference_in_changes_between_members_as_percent_of_their_mean_size": 10.0}, "PBE0-D3(BJ) against ωB97M-V": {"on_each_member's_sign": {"agree": 13, "disagree": 0}, "on_each_pair's_order": {"agree": 74, "disagree": 0, "too_close_to_tell": 4}, "mean_difference": -6.4, "mean_absolute_difference_as_percent_of_the_mean_size": 15.2, "mean_absolute_difference_in_changes_between_members_as_percent_of_their_mean_size": 11.3}, "r²SCAN-D4 against ωB97M-V": {"on_each_member's_sign": {"agree": 13, "disagree": 0}, "on_each_pair's_order": {"agree": 74, "disagree": 0, "too_close_to_tell": 4}, "mean_difference": 8.92, "mean_absolute_difference_as_percent_of_the_mean_size": 15.5, "mean_absolute_difference_in_changes_between_members_as_percent_of_their_mean_size": 22.3}}}, {"quantity": "the enthalpy of the fastest path's highest saddle over the free reactants at 298 K, in kJ/mol", "methods_and_checks": ["Single points in def2-TZVPD in PySCF, on ωB97X-D3(BJ) structures (or in a few cases ωB97X-V's) that the learned potential OrbMol-v2 proposed, with harmonic thermal terms. Each is one reaction of free molecules in the gas, which was listed by rule, and the pair may react faster in another way. Against measurements on small molecules, ωB97M-V missed three of our five marks. Its reaction enthalpies are off by 7 kJ/mol on average (8%) in 27 cases with no transition metal, which passed, and by 20 (24%) in 14 with one, which missed. Its 16 rates of abstraction are off threefold on average, which passed. Its 12 other rates are off twentyfold, and their changes between like cases by 106%, which missed. The worst are its only two of transition metals: Ti(NMe2)4 with NH3 is ten million times too slow, for no known reason, and Fe(CO)4 with H2, which changes spin, 20,000 times too fast. Its 20 activation energies are off by 7 kJ/mol (42%), which missed. In that order CCSD(T), which lacks that Ti case, is off by 6%, 16%, elevenfold, eightfold and 21%. Four more cases have no calculated rate. Nearly all the rates are of silanes and germanes, and none is of Mo, W, Ru, Rh or Ir, nor of an exchange between centres, a silylation, an addition to an oxo or a transfer of O."], "members": [{"member": "GaF3 + CH3SH → Ga(CH3S)F2 + HF", "note": "Its own record has doubts.", "ωB97M-V": -42.9, "PW6B95-D3(BJ)": -43.5, "PBE0-D3(BJ)": -55.8, "r²SCAN-D4": -63.0}, {"member": "InF3 + CH3SH → In(CH3S)F2 + HF", "note": "Its own record has doubts.", "ωB97M-V": -65.1, "PW6B95-D3(BJ)": -66.7, "PBE0-D3(BJ)": -77.9, "r²SCAN-D4": -84.0}, {"member": "IrF6 + CH3SH → Ir(CH3S)F5 + HF (IrF6 as a quartet)", "note": "Its own record has doubts.", "ωB97M-V": 3.1, "PW6B95-D3(BJ)": 4.6, "PBE0-D3(BJ)": 22.7, "r²SCAN-D4": 54.3}, {"member": "MoF6 + CH3SH → Mo(CH3S)F5 + HF", "ωB97M-V": 63.3, "PW6B95-D3(BJ)": 52.9, "PBE0-D3(BJ)": 51.4, "r²SCAN-D4": 46.3}, {"member": "NbF5 + CH3SH → Nb(CH3S)F4 + HF", "ωB97M-V": 34.2, "PW6B95-D3(BJ)": 31.7, "PBE0-D3(BJ)": 23.5, "r²SCAN-D4": 18.4}, {"member": "SiF4 + CH3SH → SiF3SCH3 + HF", "ωB97M-V": 149.4, "PW6B95-D3(BJ)": 146.3, "PBE0-D3(BJ)": 134.7, "r²SCAN-D4": 132.3}, {"member": "TiF4 + CH3SH → Ti(CH3S)F3 + HF", "ωB97M-V": 76.0, "PW6B95-D3(BJ)": 72.0, "PBE0-D3(BJ)": 62.3, "r²SCAN-D4": 55.3}, {"member": "WF6 + CH3SH → W(CH3S)F5 + HF", "ωB97M-V": 94.9, "PW6B95-D3(BJ)": 86.5, "PBE0-D3(BJ)": 81.9, "r²SCAN-D4": 76.1}, {"member": "WOF4 + CH3SH → WO(CH3S)F3 + HF", "ωB97M-V": 39.6, "PW6B95-D3(BJ)": 37.6, "PBE0-D3(BJ)": 29.4, "r²SCAN-D4": 27.0}], "agreement": {"margin": 4.0, "all methods": {"on_each_member's_sign": {"agree": 8, "disagree": 0, "too_close_to_tell": 1}, "on_each_pair's_order": {"agree": 32, "disagree": 3, "too_close_to_tell": 1}}, "PW6B95-D3(BJ) against ωB97M-V": {"on_each_member's_sign": {"agree": 8, "disagree": 0, "too_close_to_tell": 1}, "on_each_pair's_order": {"agree": 36, "disagree": 0}, "mean_difference": -3.46, "mean_absolute_difference_as_percent_of_the_mean_size": 6.0, "mean_absolute_difference_in_changes_between_members_as_percent_of_their_mean_size": 5.3}, "PBE0-D3(BJ) against ωB97M-V": {"on_each_member's_sign": {"agree": 8, "disagree": 0, "too_close_to_tell": 1}, "on_each_pair's_order": {"agree": 35, "disagree": 0, "too_close_to_tell": 1}, "mean_difference": -8.92, "mean_absolute_difference_as_percent_of_the_mean_size": 21.0, "mean_absolute_difference_in_changes_between_members_as_percent_of_their_mean_size": 10.6}, "r²SCAN-D4 against ωB97M-V": {"on_each_member's_sign": {"agree": 8, "disagree": 0, "too_close_to_tell": 1}, "on_each_pair's_order": {"agree": 32, "disagree": 3, "too_close_to_tell": 1}, "mean_difference": -9.98, "mean_absolute_difference_as_percent_of_the_mean_size": 33.8, "mean_absolute_difference_in_changes_between_members_as_percent_of_their_mean_size": 22.0}}}]}